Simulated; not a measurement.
{"formula": "Y2AlSi", "space_group": "Pmc2_1", "property": "magnetic ground state among collinear orders", "method": {"name": "r²SCAN", "program": "dft", "known_error": "On metals with no moment on V to Ni or in an f shell in our tests, it told rightly whether a magnet has a net moment or is an antiferromagnet in 4 of 7, gave moments to 7 of 18 that have no magnetic order, and made weak magnets' moments several times too large. Its competing phases and elements may have used any of our builds. Put on one zero, their energies agreed within 0.13 meV per atom in nine of ten, but about one magnetic run in fifty ended in another state."}, "notes": ["The moments are spins alone, and a site's is that within a sphere whose radius is about 0.4 of its atom's shortest bond.", "A label such as Y1 counts that element's sites, in the structure's order."], "caution": "Some of these results are doubtful; see the notes after them.", "structure": {"cell": {"a": 3.993, "b": 5.836, "c": 8.05}, "sites": [["Y", "2a", 0, 0.1291, 0], ["Y", "2b", 0.5, 0.3607, 0.3584], ["Al", "2a", 0, 0.3742, 0.6441], ["Si", "2b", 0.5, 0.1263, 0.7163]], "relaxed_in": "r²SCAN", "starting_structure": "a guess, made by putting other elements into another crystal's structure, and relaxing or resizing it with learned potentials"}, "values": {"magnetic_order": "antiferromagnetic", "kind_of_order_is_decided_in_this_method": true, "net_moment_μB_per_formula_unit": 0.0, "site_moments_μB": {"Y1": [0.11, -0.11], "Y2": [0.05, -0.05]}, "list_of_orders": [{"order": "the ground state's order", "energy_meV_per_magnetic_atom": -13.6}, {"order": "no moments", "energy_meV_per_magnetic_atom": 0}]}, "ground_state": {"method": "r²SCAN", "program": "dft", "energy_above_hull_meV_per_atom": 8}, "notes_on_the_results": {"notes": ["By their coarse meshes of k-points, the list's energies can be several meV off.", "The crystal lies 8 meV per atom above another structure of this formula, one built by analogy with a form of Pr₂AlSi, in space group Amm2.", "Spins are parallel out to 4.30 Å, and opposed in all of the Y1–Y1 pairs at 5.84 Å and in none at 5.87 Å. The spins form (010) layers 1.5 to 4.3 Å apart, two up and two down. Only some starts reach its moments, and DFT often gives such a metal moments that the real one lacks, so this one's may not be real.", "This is the lowest state found from eight collinear starts. The list's distances and energies, per magnetic atom, are from rougher runs with fewer k-points, on the structure relaxed from parallel spins. With the full k-points, and relaxed only where that promised a gain, this state lies 13.8 meV per magnetic atom below the state without moments. Relaxing this order promised next to no gain, so its structure is the one to which the parallel start relaxed. The atoms that count as magnetic here are half of the Y."]}}